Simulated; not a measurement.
{"reaction": "Si(OCH3)3(CH2CH2CH3) + Si(O)(OSiH3)3 → Si(OCH3)3(CHCH2CH3) + Si(OH)(OSiH3)3", "site": "Si(O)(OSiH3)3 stands for a non-bridging oxygen, which is an Si–O radical. The surface is silica.", "what": "Abstraction. It breaks C–H, and makes O–H.", "about": "In area-selective deposition, unwanted growth often starts at a few sites or flaws of the surface that should stay bare. This is one first reaction at such a site, of a precursor, a fragment of one, an inhibitor, a co-reactant or a by-product. The second reactant is a small molecule that stands for one site of a surface, and its other groups only cap the bonds that would go on into the solid. It's free in the gas, so it lacks the solid's stiffness, crowding and neighbouring sites, and a cap that bends round and binds can set a value or a trend. Each molecule is taken as a monomer, though some dimerise, as many of Al's do. The entropies and rates are those of two free molecules, so they don't give a chance of sticking to a surface. The reaction was listed by rule, so the same pair may react faster in another way, and its molecules may never have been made. A complex may be held by a cap, and needn't be the lowest. Formulas show which atoms were joined at the start, and no multiple bonds.", "method": {"program": "PySCF 2.15.1, in Gaussian basis sets with density fitting. Elements beyond Kr have scalar-relativistic core potentials, and lighter ones no relativity.", "search": "The learned potential OrbMol-v2 searched each molecule's shapes, conformers and spins. It sought the path from random guesses with the bonds half made, and by drawing the free molecules together, and followed each saddle down on both sides. Isomers of one complex are taken to interconvert freely.", "structures": "The lowest few forms of each molecule and the lowest path's saddles were relaxed in ωB97X-D3(BJ), in def2-TZVP with def2-SVP on C and H. So were that path's intermediates, and the reactants' complex and the deepest one where the potential binds them by over 34 kJ/mol, in one whole spin. That functional also gave the harmonic vibrations (by finite differences), the dipoles, the Mayer bond orders and the Hirshfeld charges, whose free atoms are spherical, spin-restricted Hartree–Fock ones.", "energies": "Single points on those structures in def2-TZVPD, with no counterpoise correction. ωB97M-V is the main method, and each molecule has the spin that is lowest in it. Open shells are unrestricted, and so is a singlet saddle, pair's complex or molecule with a partly filled d shell, where ωB97X-D3(BJ) finds that lower. Those states were tested for stability only in that functional, from which the others start. The d⁰ molecules of Cr, Ru and Os were tested too, unless a doubt says otherwise, but are taken as open shells only where all four functionals prefer that by 8 kJ/mol or more, since exact exchange favours it. Other singlet molecules are restricted and untested. r²SCAN has no exact exchange, and usually puts barriers too low. Spin–orbit coupling is left out, but for the levels of free O, OH and halogen atoms, which are from separate first-order PBE0 runs in our DFT code.", "thermal_terms": "Ideal gases at 1 bar, of rigid rotors with unscaled harmonic vibrations, each in one conformer. The entropy of modes under about 100 cm⁻¹ is damped by Grimme's formula. All the methods share these terms.", "rates": "Transition-state theory from the free reactants over each saddle, with Eckart's tunnelling. That is in series with their meeting, as hard spheres 5 Å across, and with the products' parting, by detailed balance with such a meeting (or for a single product, with its falling apart at kT/h). They're forward rates, in the limit of high pressure, with any complex in a steady state. An error of 10 kJ/mol changes one eightfold at 300 °C. The shared entropies' error can be tenfold too, and isn't in the spread."}, "known_errors": ["Against measurements on small molecules, ωB97M-V missed three of our five marks. Its reaction enthalpies are off by 7 kJ/mol on average (8%) in 27 cases with no transition metal, which passed, and by 20 (24%) in 14 with one, which missed. Its 16 rates of abstraction are off threefold on average, which passed. Its 12 other rates are off twentyfold, and their changes between like cases by 106%, which missed. The worst are its only two of transition metals: Ti(NMe2)4 with NH3 is ten million times too slow, for no known reason, and Fe(CO)4 with H2, which changes spin, 20,000 times too fast. Its 20 activation energies are off by 7 kJ/mol (42%), which missed. In that order CCSD(T), which lacks that Ti case, is off by 6%, 16%, elevenfold, eightfold and 21%. Four more cases have no calculated rate. Nearly all the rates are of silanes and germanes, and none is of Mo, W, Ru, Rh or Ir, nor of an exchange between centres, a silylation, an addition to an oxo or a transfer of O.", "In 47 random cases with a rate, most of them small, a separate search from other random starts gave one over ten times higher in 1 (2%), by 300,000 times, and over ten times lower in 2.", "DFT refines only the potential's lowest saddle for a stage, unless that fails. ", "No site's model was checked against a measurement on a surface. So a small difference between two sites may be chance."], "molecules": {"Si(OCH3)3(CH2CH2CH3)": {"spin": "singlet", "reacting_bonds": ["C–H 1.10 Å, order 0.90"], "charges_e": ["C -0.19"], "dipole_D": 1.36, "symmetry_number": 1}, "Si(O)(OSiH3)3": {"spin": "doublet", "dipole_D": 1.33, "symmetry_number": 1}, "Si(OCH3)3(CHCH2CH3)": {"spin": "doublet", "dipole_D": 0.99, "symmetry_number": 1}, "Si(OH)(OSiH3)3": {"spin": "singlet", "reacting_bonds": ["O–H 0.96 Å, order 0.93"], "charges_e": ["O -0.31"], "dipole_D": 0.85, "symmetry_number": 1}}, "reaction_enthalpy_at_298_K_kJ_mol": {"ωB97M-V": -101.3, "PW6B95-D3(BJ)": -98.0, "PBE0-D3(BJ)": -102.8, "r²SCAN-D4": -105.5, "range": "7.5 kJ/mol, 7% of their mean size", "signs": "agree"}, "of_which_zero_point_kJ_mol": -5.2, "reaction_entropy_at_298_K_J_mol_K": 4.5, "ωB97M-V_reaction_free_energy_at_1_bar_kJ_mol": {"100 °C": -102.9, "200 °C": -103.4, "300 °C": -104.1, "400 °C": -104.8}, "paths": [{"whole_spin": "doublet", "tries": 200, "path": "The lowest that one search found. A lower one may exist.", "another_search": "Those tries were in two searches, and the other's path is 5.7 powers of ten slower at 300 °C in ωB97M-V.", "stages": [{"no_barrier": "On the potential the free reactants can fall together into the products' complex with no barrier. ωB97X-D3(BJ) single points at 19 places on that approach, from +7 to -122 kJ/mol over those molecules in their lowest spins, show none over 4 kJ/mol, though one between two of them wouldn't show, and that functional and basis tend to bind more than ωB97M-V does."}], "lowest_complexes_found": [{"what": "the products' complex", "enthalpy_over_the_free_reactants_at_298_K_kJ_mol": {"ωB97M-V": -152.2, "PW6B95-D3(BJ)": -150.8, "PBE0-D3(BJ)": -152.7, "r²SCAN-D4": -155.3, "range": "4.5 kJ/mol, 3% of their mean size", "signs": "agree"}, "entropy_at_298_K_J_mol_K": -218.2, "parting": ["C–H 2.97 Å, order 0.00"], "forming": ["O–H 0.98 Å, order 0.90"], "charge_on_the_first_reactants_atoms_e": 0.31, "spin_on_them": 0.97}, {"what": "the reactants' complex", "enthalpy_over_the_free_reactants_at_298_K_kJ_mol": {"ωB97M-V": -48.1, "PW6B95-D3(BJ)": -50.7, "PBE0-D3(BJ)": -43.3, "r²SCAN-D4": -51.0, "range": "7.7 kJ/mol, 16% of their mean size", "signs": "agree"}, "entropy_at_298_K_J_mol_K": -231.1, "parting": ["C–H 1.10 Å, order 0.89"], "forming": ["O–H 2.82 Å, order 0.00"], "charge_on_the_first_reactants_atoms_e": 0.13, "spin_on_them": 0.07}]}], "rates": {"caution": "Some of these results are doubtful; see the notes after them.", "no_saddle": "The methods enter only by the reaction's free energy, so their agreement says nothing of the rate's error.", "°C": [100, 200, 300, 400], "log10_rate_constant_cm3_per_molecule_and_s": {"hard spheres": [-9.6, -9.6, -9.5, -9.5]}, "ωB97M-V_log10_chance_per_collision": [0.0, 0.0, 0.0, 0.0], "ωB97M-V_limited_at_300_°C_by": "the reactants' meeting, so this is only a ceiling, and the need to line up can make the real rate far lower", "notes_on_the_results": {"caution": ["The other search's path has a saddle, whose enthalpy in ωB97M-V is -36 kJ/mol over the free reactants, and gives a log10 rate constant of -15.2 at 300 °C. The path here may go through as narrow a pass, whose entropy its ceiling leaves out, so the real rate may be as low as that."]}}, "doubts": ["Some of these results are doubtful; see the notes after them."], "notes_on_the_results": {"doubts": ["The other search's path has a saddle, whose enthalpy in ωB97M-V is -36 kJ/mol over the free reactants, and gives a log10 rate constant of -15.2 at 300 °C. The path here may go through as narrow a pass, whose entropy its ceiling leaves out, so the real rate may be as low as that."]}, "run_times": ["search over shapes, conformers and spins, with the learned potential OrbMol-v2, 2 runs (25 to 26 atoms): 115 to 118 s each on 16 vCPUs (AMD EPYC).", "ωB97X-D3(BJ) relaxations and vibrations, and single points in four functionals, in PySCF, 2 runs (25 to 26 atoms): 1,726 to 3,399 s each on 8 vCPUs (AMD EPYC, Intel Xeon).", "search over shapes, conformers and spins, with the learned potential OrbMol-v2, 2 runs (17 to 18 atoms): 46 to 70 s each on 4 vCPUs (AMD EPYC, Intel Xeon).", "ωB97X-D3(BJ) relaxations and vibrations, and single points in four functionals, in PySCF, 2 runs (17 to 18 atoms): 841 to 2,027 s each on 16 vCPUs (AMD EPYC, Intel Xeon).", "search for a reaction's path, with the learned potential OrbMol-v2 (43 atoms): 1,370 s on 16 vCPUs (AMD EPYC).", "ωB97X-D3(BJ) saddle search and vibrations, and single points in four functionals, in PySCF (43 atoms): 24,225 s on 32 vCPUs (Intel Xeon).", "ωB97X-D3(BJ) relaxation of a complex, its vibrations, and single points in four functionals, in PySCF, 4 runs (43 atoms): 22,685 to 27,886 s each on 32 vCPUs (AMD EPYC, Intel Xeon).", "search for a reaction's path, with the learned potential OrbMol-v2 (43 atoms): 965 s on 32 vCPUs (AMD EPYC).", "ωB97X-D3(BJ) single points along a path, in PySCF (43 atoms): 8,751 s on 32 vCPUs (Intel Xeon)."]}